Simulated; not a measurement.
{"material": "I4/mmm ZrH₂(101) on P6₃/mmc LiNbO₂(0001)", "family": "metals on semiconductors and insulators", "design": {"substrate": "LiNbO2", "film": "ZrH2", "fit": 1}, "method": "One abrupt interface between two stoichiometric slabs in vacuum, at 0 K, with the film strained to the substrate. Indices are on the axes of each space group's standard setting. Each crystal was relaxed beforehand in r²SCAN+rVV10 in VASP. The learned potential PET-MAD ranked its faces and endings, and with D3 chose the arrangement, and but for magnetic metals and some other magnets set the film's thinning and inner displacements and each slab's far face, which DFT holds as they are. r²SCAN+rVV10 in our DFT code (PAW, 480 eV, dipole correction) relaxed up to 6 Å on each side of the interface, and the same atoms of each slab alone, for up to three pairs of endings. The values are those of the pair with the highest work of separation less the cost of its two cuts, which is the potential's less what the bare slabs gain in DFT. Band edges are those of the unstrained bulk crystals in HSE06, plus any spin–orbit shift from r²SCAN in VASP, lined up by the atoms' potentials in each slab's middle, and followed to the interface along any field there.", "check_against_measurements": {"summary": "The barriers were compared with published measurements on 249 pairs, whatever face was measured and with a pair's two barriers related by its measured gap, and were 0.45 eV off for electrons and 0.53 for holes (root mean square), with the largest misses on wide gaps. Their differences between two substrates under one metal beat predicting none, though for electrons only narrowly without the gaps of over 5 eV, but those between two metals on one substrate didn't: they were 0.44 eV off against 0.38, though 70% of those measured at 0.2 eV or more had the right sign. The works were compared with those of 62 pairs, mostly from liquid drops on ceramics or glass and then raised by 28% (the median by which the solid metals' calculated surface energies exceed their liquids' measured surface tensions), and were 0.76 J/m² too high on average, most of all on nitrides, SiC and diamond, and their differences were worse than predicting none (1.04 against 0.54 J/m²). The dipole is unchecked. Where two metals' barriers were calculated to differ by 0.65 eV or more, the measured difference was typically a third of that, so a ranking of metals is the calculation's, and may not hold in real contacts. The 25 electron barriers that were calculated at 0.6 eV or less, with 1.5 eV or more for holes, were 0.5 eV too low on average. About a fifth of the library was added after this comparison: most of its magnets, ordered alloys and semimetals, every crystal of over 24 atoms, and those with Pr, Nd or a noble gas. Eleven electron barriers with those metals, seven of them Cr's, were then 0.77 eV off, or 0.43 without Cr on BN, which was 2.2 eV too low. Three more were stopped unfinished.", "properties": {"electron barrier": {"bar": "missed, with an error in a change of substrate of 0.63 eV, against a bar of 0.40 and 1.31 for predicting no change", "least_change_taken_as_resolved": "0.65 eV"}, "hole barrier": {"bar": "missed, with an error in a change of substrate of 0.80 eV, against a bar of 0.40 and 1.71 for predicting no change", "least_change_taken_as_resolved": "0.8 eV"}}, "failed": {"a barrier's change between two metals on one substrate": "an error of 0.44 eV, against a bar of 0.40 and 0.38 for predicting no change", "work of separation": "an error in a change of 1.04 J/m², against a bar of 0.45 and 0.54 for predicting no change"}}, "known_limit": "Against measurements of liquid metals on crystals with a gap, this method's works of separation did worse than predicting no change. They are those of ideal, clean faces, and can be many times the measured ones, above all on diamond, SiC and nitrides.", "warnings": ["Nothing tests how far the two crystals would react in time, or whether this interface could be grown. Other faces, endings or oxygen contents can give very different values."], "caution": "Some of these results are doubtful; see the notes after them.", "substrate": {"formula": "LiNbO2", "space_group": "P6_3/mmc", "lattice_lengths_A": [2.896, 2.896, 10.366], "face": "(0001)", "cells_in_the_ending": 2, "outer_planes_before_relaxing": "Li, O₂ at 1.3 Å, Nb₂ at 2.6 Å", "on_the_relaxed_bare_face": "each element's outermost atom lies at a depth of 0.0 Å for Li, 0.9 Å for O and 2.2 Å for Nb", "hse06_gap_eV": 2.36, "r2scan_rvv10_gap_without_spin_orbit_coupling_eV": 1.85, "spin_orbit_coupling_included": true, "bare_ionisation_energy_eV": 1.8, "bare_electron_affinity_eV": -0.56}, "film": {"formula": "ZrH2", "space_group": "I4/mmm", "lattice_lengths_A": [3.508, 3.508, 4.443], "face": "(101)", "cells_in_the_ending": 1, "outer_planes_before_relaxing": "H, Zr at 0.7 Å, H at 1.4 Å, H at 2.8 Å", "on_the_relaxed_bare_face": "each element's outermost atom lies at a depth of 0.0 Å for H and 0.9 Å for Zr", "note": "The lattice lengths are the unstrained crystal's, and the bare levels the strained film's.", "bare_work_function_eV": 3.88}, "fit": "3 cells of ZrH₂(101) on 4 of LiNbO₂(0001), with [10-1] along [11-20], in 29.1 Å² and 100 atoms; the film is strained by +2.3% and −4.7% in the plane and +1.4% along its normal", "values": {"electron_barrier_eV": 2.19, "hole_barrier_eV": 0.17, "work_of_separation_J_per_m2": 0.73, "shortest_distance_across_A": 1.92, "interface_dipole_eV": 2.25}, "standard_errors": {"electron_barrier_eV": 0.2, "hole_barrier_eV": 0.2, "interface_dipole_eV": 0.2}, "definitions": {"electron_barrier_eV": "The substrate's conduction edge less the Fermi level.", "hole_barrier_eV": "The Fermi level less the substrate's valence edge.", "work_of_separation_J_per_m2": "The energy to part the interface into two relaxed slabs, with the film still strained.", "shortest_distance_across_A": "The shortest distance between an atom of the substrate and one of the film.", "interface_dipole_eV": "How far joining raises the film's levels against the substrate's, from where a common vacuum level puts them.", "standard_errors": "Rough allowances for tied endings, a field in a slab, charge in r²SCAN's bands or a semimetal's gap on the k-mesh. They aren't statistical, and leave out the method's own error."}, "search": ["the learned potential PET-MAD, with D3's dispersion, relaxed 30 placings, and has a work of separation of 1.05 J/m² for this one", "LiNbO₂(0001) is made neutral by a partly filled outer plane, and ends, before relaxing and in 2 cells of its face, in Li, O₂ at 1.3 Å, Nb₂ at 2.6 Å", "ZrH₂ ends, before relaxing and in one cell of its face, in H, Zr at 0.7 Å, H at 1.4 Å, H at 2.8 Å"], "other_endings": [], "bonding": "shortest distance across 1.92 Å (H–Li, the film's atom first); contacts within 1.17 times their covalent radii and 0.7 Å of both atoms' shortest: Zr–Li 3.4 per nm² at 3.12 Å", "structure": {"cell_A": [[-5.792, 0.0, 0.0], [2.896, -5.016, 0.0], [0.0, 0.0, 46.08]], "symbols": "Li O O Nb Nb O O Li Li O O Nb Nb O O Li Li O O Nb Nb O O Li Li O O Nb Nb O O Li Li O O Nb Nb O O Li Li O O Nb Nb O O Li Li O O Nb Nb O O Li Li O O Nb Nb O O Li H Zr H H Zr H H Zr H H Zr H H Zr H H Zr H H Zr H H Zr H H Zr H H Zr H H Zr H H Zr H", "substrate_atoms": 64, "positions_from_the_learned_potential_A": [[-4.3, -2.49, 7.0], [0.03, -1.66, 7.83], [-1.47, -4.19, 7.9], [-1.46, -0.84, 9.16], [-2.88, -3.34, 9.22], [-0.01, -1.68, 10.49], [-1.43, -4.17, 10.53], [1.45, -2.51, 11.77], [-1.44, -2.5, 11.76], [-1.45, -0.84, 13.03], [-2.9, -3.34, 13.03], [0.0, -1.67, 14.36], [-1.45, -4.18, 14.36], [-1.45, -0.84, 15.68], [-2.9, -3.34, 15.68], [1.45, -2.51, 16.95], [-1.45, -2.51, 16.95], [0.0, -1.67, 18.22], [-1.45, -4.18, 18.22], [-1.45, -0.84, 19.54], [-2.9, -3.34, 19.54], [0.0, -1.67, 20.86], [-1.45, -4.18, 20.86], [1.44, -2.51, 22.14], [-1.44, -2.5, 22.14], [-1.43, -0.83, 23.39], [-2.9, -3.35, 23.36], [0.01, -1.66, 24.73], [-1.46, -4.18, 24.68], [-1.47, -0.84, 26.02], [-2.87, -3.32, 25.96], [-1.49, -2.5, 27.07], [-2.85, -4.99, 7.0], [1.48, -4.16, 7.83], [-2.92, -1.68, 7.9], [-0.01, -3.35, 9.16], [-4.33, -0.83, 9.22], [1.44, -4.19, 10.49], [-2.88, -1.66, 10.53], [0.0, -0.01, 11.77], [0.01, -5.01, 11.76], [0.0, -3.34, 13.03], [-4.34, -0.84, 13.03], [1.45, -4.18, 14.36], [-2.9, -1.67, 14.36], [0.0, -3.34, 15.68], [-4.34, -0.84, 15.68], [0.0, 0.0, 16.95], [-2.9, -0.0, 16.95], [1.45, -4.18, 18.22], [-2.9, -1.67, 18.22], [0.0, -3.34, 19.54], [-4.34, -0.84, 19.54], [1.45, -4.18, 20.86], [-2.9, -1.67, 20.86], [-0.01, -0.01, 22.14], [0.01, -5.01, 22.13], [0.01, -3.33, 23.39], [-4.35, -0.84, 23.36], [1.46, -4.17, 24.73], [-2.9, -1.67, 24.68], [-0.04, -3.36, 26.02], [-4.31, -0.82, 25.97], [-2.92, -0.03, 27.04], [1.53, -3.75, 39.08], [-0.41, -3.75, 38.21], [-2.36, -3.74, 37.51], [-0.56, -3.73, 36.16], [-2.51, -3.73, 35.36], [1.33, -3.73, 34.65], [-2.61, -3.73, 33.29], [1.25, -3.73, 32.58], [-0.7, -3.73, 31.84], [1.17, -3.75, 30.44], [-0.78, -0.41, 29.69], [-2.66, -3.75, 28.9], [-1.37, -2.08, 39.08], [-3.31, -2.07, 38.21], [0.54, -2.07, 37.51], [-3.45, -2.06, 36.16], [0.38, -2.06, 35.36], [-1.57, -2.06, 34.65], [0.28, -2.07, 33.29], [-1.67, -2.05, 32.58], [-3.6, -2.06, 31.77], [-1.76, -2.05, 30.46], [-0.79, -3.74, 29.82], [0.15, -2.11, 28.88], [-4.26, -0.4, 39.08], [-0.41, -0.4, 38.21], [-2.36, -0.4, 37.51], [-0.56, -0.39, 36.16], [-2.51, -0.39, 35.36], [-4.46, -0.39, 34.65], [-2.62, -0.38, 33.29], [-4.56, -0.4, 32.58], [-0.71, -0.39, 31.77], [-4.65, -0.42, 30.44], [-3.68, -2.08, 29.69], [-2.74, -0.35, 28.88]], "relaxed_positions_A": [[-4.3, -2.49, 7.0], [0.03, -1.66, 7.83], [-1.47, -4.19, 7.9], [-1.46, -0.84, 9.16], [-2.88, -3.34, 9.22], [-0.01, -1.68, 10.49], [-1.43, -4.17, 10.53], [1.45, -2.51, 11.77], [-1.44, -2.5, 11.76], [-1.45, -0.84, 13.03], [-2.9, -3.34, 13.03], [0.0, -1.67, 14.36], [-1.45, -4.18, 14.36], [-1.45, -0.84, 15.68], [-2.9, -3.34, 15.68], [1.45, -2.51, 16.95], [-1.45, -2.51, 16.95], [0.0, -1.67, 18.22], [-1.45, -4.18, 18.22], [-1.45, -0.84, 19.54], [-2.9, -3.34, 19.54], [0.0, -1.67, 20.86], [-1.45, -4.18, 20.86], [1.44, -2.51, 22.14], [-1.44, -2.5, 22.14], [-1.44, -0.82, 23.41], [-2.91, -3.34, 23.39], [0.0, -1.66, 24.75], [-1.46, -4.18, 24.7], [-1.48, -0.84, 26.04], [-2.87, -3.31, 25.97], [-1.49, -2.49, 27.06], [-2.85, -4.99, 7.0], [1.48, -4.16, 7.83], [-2.92, -1.68, 7.9], [-0.01, -3.35, 9.16], [-4.33, -0.83, 9.22], [1.44, -4.19, 10.49], [-2.88, -1.66, 10.53], [0.0, -0.01, 11.77], [0.01, -5.01, 11.76], [0.0, -3.34, 13.03], [-4.34, -0.84, 13.03], [1.45, -4.18, 14.36], [-2.9, -1.67, 14.36], [0.0, -3.34, 15.68], [-4.34, -0.84, 15.68], [0.0, 0.0, 16.95], [-2.9, 0.0, 16.95], [1.45, -4.18, 18.22], [-2.9, -1.67, 18.22], [0.0, -3.34, 19.54], [-4.34, -0.84, 19.54], [1.45, -4.18, 20.86], [-2.9, -1.67, 20.86], [-0.01, -0.0, 22.14], [0.01, -5.01, 22.14], [0.01, -3.33, 23.41], [-4.36, -0.83, 23.39], [1.45, -4.16, 24.74], [-2.91, -1.67, 24.69], [-0.05, -3.36, 26.04], [-4.32, -0.81, 25.97], [-2.92, -0.02, 27.03], [1.62, -3.76, 39.17], [-0.32, -3.76, 38.3], [-2.27, -3.76, 37.6], [-0.47, -3.75, 36.24], [-2.42, -3.74, 35.45], [1.42, -3.74, 34.74], [-2.57, -3.74, 33.35], [1.26, -3.74, 32.61], [-0.69, -3.75, 31.86], [1.16, -3.76, 30.48], [-0.8, -0.42, 29.73], [-2.69, -3.76, 28.9], [-1.28, -2.09, 39.17], [-3.22, -2.09, 38.3], [0.63, -2.09, 37.6], [-3.36, -2.07, 36.24], [0.47, -2.07, 35.45], [-1.48, -2.07, 34.74], [0.31, -2.08, 33.35], [-1.64, -2.06, 32.61], [-3.6, -2.07, 31.8], [-1.76, -2.06, 30.5], [-0.81, -3.75, 29.83], [0.13, -2.12, 28.9], [-4.17, -0.42, 39.17], [-0.32, -0.42, 38.3], [-2.27, -0.41, 37.6], [-0.47, -0.4, 36.24], [-2.42, -0.4, 35.45], [-4.37, -0.4, 34.74], [-2.58, -0.39, 33.35], [-4.54, -0.41, 32.61], [-0.7, -0.4, 31.8], [-4.66, -0.43, 30.48], [-3.7, -2.1, 29.72], [-2.76, -0.38, 28.91]], "largest_force_eV_per_A": 0.021}, "notes_on_the_results": {"warnings": ["Alone, the slab of LiNbO₂ has states deep in its gap, as a face that isn't fully reconstructed does. Its bare levels, the dipole and the work may therefore be far from a real surface's, and so may the line-up where the crystals hardly bond.", "The Fermi level has reached r²SCAN's own valence band, whose carriers hold it back, so the barriers are less sure. The edges are read just behind the relaxed atoms."]}, "run_times": ["structure search with the learned potential PET-MAD and D3 (100 atoms): 216 s on 16 vCPUs (AMD EPYC).", "r²SCAN+rVV10 potentials and edges of a bulk crystal in our DFT code (8 atoms): 8 s on 16 vCPUs (AMD EPYC).", "HSE06 band edges of a bulk crystal in our DFT code (8 atoms): 5 s on 16 vCPUs (AMD EPYC).", "r²SCAN+rVV10 relaxation of a slab in our DFT code, 2 runs (36 to 100 atoms): 48 to 157 s each on 16 vCPUs (AMD EPYC).", "r²SCAN+rVV10 single point of a slab in our DFT code, 2 runs (36 to 100 atoms): 13 to 108 s each on 16 vCPUs (AMD EPYC).", "r²SCAN+rVV10 relaxation of a slab in our DFT code (64 atoms): 88 s on 16 vCPUs (AMD EPYC).", "r²SCAN+rVV10 single point of a slab in our DFT code (64 atoms): 149 s on 16 vCPUs (Intel Xeon)."]}